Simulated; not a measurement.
{"subject": "How a conductor's surface scatters electrons", "conductor": "MoSi2 (C11b)", "axes_of_its_indices_A_and_degrees": [3.202, 3.202, 7.818, 90.0, 90.0, 90.0], "face": "MoSi2(110)", "its_state": "half of a further layer, on random sites", "cell's_area_A2": 141.6, "method": "Reflections of Bloch states by plane-wave PAW DFT, on structures relaxed in r²SCAN.", "no_result": {"r²SCAN": "The cell is too narrow for this Fermi surface, as uniform scattering among the states that it can join would lose only 0.42 of the drift.", "PBEsol": "The cell is too narrow for this Fermi surface, as uniform scattering among the states that it can join would lose only 0.47 of the drift.", "LAK": "The cell is too narrow for this Fermi surface, as uniform scattering among the states that it can join would lose only 0.39 of the drift."}, "our_tests": "Wider cells didn't settle this. In r²SCAN, in six cells of MoSi2(110) with 1.5 to 3.1 times the usual area, uniform scattering would still lose only 0.46 to 0.76 of the drift. One adsorbed O's cross-section scattered between 23 and 51 Å² in them, each with a mesh's error of 16 to 31%, against 9 Å² in the usual cell.", "run_times": ["r²SCAN relaxation of a face in the DFT code, 3 runs (120 to 132 atoms): 10 to 22 s each on one H200.", "r²SCAN Fermi surface of the perfect crystal (3 atoms): 7 s on 16 vCPUs (AMD EPYC).", "PBEsol Fermi surface of the perfect crystal (3 atoms): 6 s on 16 vCPUs (AMD EPYC).", "relaxations with a learned potential, and not DFT (132 atoms): 1 s on one shared H100.", "r²SCAN reflections at a slab's faces in the DFT code (288 atoms): 591 s on one H100.", "r²SCAN reflections at a slab's faces in the DFT code (264 atoms): 516 s on one H200.", "PBEsol reflections at a slab's faces in the DFT code, 2 runs (264 to 288 atoms): 513 to 562 s each on one H200.", "LAK Fermi surface of the perfect crystal (3 atoms): 10 s on 16 vCPUs (AMD EPYC).", "LAK reflections at a slab's faces in the DFT code, 2 runs (264 to 288 atoms): 537 to 573 s each on one H200."]}